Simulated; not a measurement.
{"material": "amorphous Si₇₀Sc₃₀ oxynitride with 6% N", "family": "silicate, aluminate and oxynitride glasses", "design": {"Al": 0, "Mg": 0, "Sr": 0, "La": 0, "Y": 0, "Sc": 30, "Ta": 0, "Ti": 0, "nitrogen": 6}, "nominal_atomic_percent": {"Si": 25.04, "Sc": 10.73, "O": 60.38, "N": 3.85}, "method": "One small cell of this glass, which a learned potential quenched from the melt. r²SCAN in the DFT code relaxed the atoms without spin, in a cell whose volume the potential had set, and HSE06 was run on the result. A gap lies between a cell's highest filled and lowest empty levels at Γ, so tail and defect states count. The formation energy is from the elements' crystals and O₂ and N₂ molecules, with no correction. The quench is many orders of magnitude faster than any real melt's, and the glass has no hydrogen or pores, so a deposited film may be denser or lighter. This composition may crystallise, unmix or lose nitrogen when it is really melted.", "check_against_measurements": "None of these values has been checked against measurements.", "atoms_in_the_cell": {"N": 4, "O": 48, "Sc": 8, "Si": 21}, "shows_crystalline_order": false, "formation_energy_ev_per_atom": -2.938, "r2scan_gap_ev": 3.656, "hse06_gap_ev": 4.893, "relaxation": {"converged": true, "steps": 7, "energy_change_ev": -0.083, "largest_force_left_ev_per_angstrom": 0.055}, "structure_from_the_learned_potential": {"cubic_cell_side_angstrom": 10.382, "positions_angstrom": {"N": [[2.242, 7.153, 7.506], [4.176, 10.316, 1.81], [7.282, 6.67, 9.831], [1.476, 9.174, 1.143]], "O": [[4.821, 2.65, 4.419], [3.532, 4.977, 2.538], [10.246, 4.295, 3.599], [4.515, 2.993, 0.785], [4.202, 7.987, 5.818], [3.481, 4.204, 8.79], [2.03, 1.264, 1.87], [6.976, 2.237, 3.113], [4.886, 4.188, 6.676], [0.926, 9.009, 8.874], [10.217, 3.153, 9.263], [5.203, 8.248, 3.212], [9.293, 8.496, 0.022], [0.318, 7.134, 2.609], [6.715, 6.242, 6.484], [1.161, 3.703, 1.131], [4.88, 5.654, 4.555], [10.258, 0.606, 10.047], [3.783, 10.208, 4.548], [7.456, 6.117, 2.225], [6.945, 10.123, 2.286], [4.779, 7.652, 8.531], [9.291, 5.1, 0.521], [9.073, 1.373, 7.738], [9.49, 5.674, 5.527], [7.915, 8.52, 7.942], [2.932, 0.496, 9.836], [3.865, 1.86, 7.662], [5.736, 8.505, 0.564], [1.49, 4.52, 5.859], [7.22, 1.769, 5.74], [8.767, 8.095, 4.601], [0.167, 8.57, 6.332], [6.8, 4.245, 0.644], [6.974, 1.688, 0.579], [9.216, 1.407, 2.172], [9.81, 6.953, 8.24], [1.347, 1.328, 7.953], [4.717, 6.155, 0.443], [9.323, 0.309, 5.335], [6.917, 4.16, 4.915], [2.689, 7.982, 3.473], [5.894, 2.997, 8.907], [3.279, 9.702, 7.561], [0.573, 9.466, 3.778], [9.681, 2.921, 5.78], [1.296, 5.333, 9.643], [2.14, 2.656, 3.935]], "Sc": [[9.225, 6.226, 3.437], [0.549, 2.455, 2.611], [3.585, 1.332, 3.346], [2.014, 5.167, 7.798], [3.227, 4.212, 4.397], [5.174, 6.146, 2.571], [3.189, 4.49, 0.595], [8.392, 7.204, 6.459]], "Si": [[0.266, 9.416, 10.305], [5.532, 9.375, 1.923], [7.635, 1.228, 2.018], [8.799, 1.599, 6.154], [8.516, 7.718, 9.181], [3.937, 8.641, 4.338], [3.663, 8.126, 7.377], [0.235, 4.331, 10.339], [7.725, 5.543, 0.69], [10.324, 1.597, 8.757], [6.454, 2.633, 4.565], [9.888, 9.238, 4.966], [2.713, 0.072, 1.006], [0.751, 7.911, 7.724], [5.574, 7.238, 9.918], [1.277, 8.41, 2.713], [5.883, 5.134, 5.727], [4.574, 3.275, 8.017], [2.849, 0.716, 8.24], [6.002, 2.925, 0.171], [10.345, 4.304, 5.236]]}}, "structure_relaxed_by_dft": {"cubic_cell_side_angstrom": 10.382, "positions_angstrom": {"N": [[2.237, 7.167, 7.498], [4.189, 10.335, 1.817], [7.297, 6.675, 9.83], [1.483, 9.176, 1.137]], "O": [[4.801, 2.66, 4.446], [3.532, 5.007, 2.532], [10.235, 4.296, 3.607], [4.523, 3.027, 0.772], [4.193, 7.979, 5.817], [3.496, 4.221, 8.798], [2.028, 1.247, 1.904], [6.937, 2.198, 3.141], [4.903, 4.191, 6.692], [0.908, 9.051, 8.839], [10.235, 3.15, 9.239], [5.186, 8.245, 3.211], [9.305, 8.503, 0.009], [0.332, 7.109, 2.596], [6.704, 6.253, 6.477], [1.168, 3.699, 1.115], [4.882, 5.633, 4.558], [10.264, 0.613, 10.046], [3.772, 10.209, 4.583], [7.484, 6.104, 2.22], [6.947, 10.102, 2.291], [4.784, 7.628, 8.527], [9.309, 5.101, 0.505], [9.082, 1.343, 7.732], [9.477, 5.667, 5.531], [7.897, 8.507, 7.933], [2.922, 0.524, 9.849], [3.874, 1.869, 7.681], [5.721, 8.492, 0.565], [1.472, 4.521, 5.884], [7.204, 1.767, 5.767], [8.768, 8.082, 4.585], [0.14, 8.569, 6.321], [6.83, 4.232, 0.644], [6.94, 1.668, 0.601], [9.196, 1.429, 2.182], [9.817, 6.973, 8.232], [1.355, 1.325, 7.942], [4.749, 6.137, 0.448], [9.299, 0.306, 5.314], [6.921, 4.149, 4.925], [2.676, 8.003, 3.476], [5.908, 3.008, 8.909], [3.288, 9.705, 7.57], [0.56, 9.454, 3.761], [9.665, 2.914, 5.768], [1.298, 5.326, 9.634], [2.141, 2.69, 3.922]], "Sc": [[9.242, 6.221, 3.444], [0.555, 2.445, 2.6], [3.583, 1.322, 3.368], [2.017, 5.171, 7.803], [3.229, 4.206, 4.389], [5.178, 6.146, 2.582], [3.21, 4.498, 0.594], [8.384, 7.218, 6.448]], "Si": [[0.279, 9.421, 10.291], [5.53, 9.375, 1.913], [7.615, 1.216, 2.034], [8.786, 1.593, 6.155], [8.523, 7.731, 9.173], [3.925, 8.652, 4.341], [3.666, 8.127, 7.38], [0.243, 4.319, 10.324], [7.742, 5.538, 0.684], [10.33, 1.588, 8.745], [6.436, 2.629, 4.59], [9.879, 9.234, 4.95], [2.726, 0.084, 1.015], [0.743, 7.933, 7.706], [5.587, 7.231, 9.917], [1.27, 8.407, 2.7], [5.893, 5.13, 5.73], [4.587, 3.281, 8.031], [2.854, 0.725, 8.251], [6.015, 2.922, 0.164], [10.335, 4.301, 5.238]]}}, "run_times": ["a learned potential's quench at 7 K/ps in LAMMPS, 4 melts to a run, 4 runs (397 to 400 atoms): 2,859 to 3,387 s each on 4 vCPUs (AMD EPYC).", "a learned potential's quench of 6 small cells in LAMMPS (81 atoms): 245 s on 4 vCPUs (AMD EPYC).", "r²SCAN relaxation, 6 runs (81 atoms): 31 to 70 s each on 16 vCPUs (Intel Xeon).", "r²SCAN single point, 6 runs (81 atoms): 9 to 18 s each on 16 vCPUs (Intel Xeon).", "HSE06 single point, 6 runs (81 atoms): 18 to 40 s each on 16 vCPUs (Intel Xeon)."]}